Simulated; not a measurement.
{"formula": "Rb2HfSeS2", "space_group": "Cmcm", "property": "band gap", "method": {"name": "HSE06, without phonons or spin–orbit coupling, but for the values that name the coupling", "program": "dft", "known_error": "In our tests on 150 semiconductors to which it gave 1 to 4 eV, HSE06 missed the measured gap by 0.3 eV on average, and was up to about 1 eV too narrow in ionic ones."}, "notes": ["The change that spin–orbit coupling makes to the gap is from HSE06 made self-consistent with it.", "Coordinates of k are in the reciprocal axes of the conventional cell."], "values": {"band_gap_eV": 2.61, "gap_type": "direct", "valence_top_at": "zone-boundary point k = (1, 0, 0)", "conduction_bottom_at": "zone-boundary point k = (1, 0, 0)", "least_direct_gap_eV": 2.61, "band_gap_with_spin_orbit_eV": 2.6, "least_direct_gap_with_spin_orbit_eV": 2.6}, "structure": {"cell": {"a": 12.067, "b": 9.064, "c": 6.763}, "sites": [["Rb", "8g", 0.1593, 0.1705, 0.25], ["Hf", "4c", 0, 0.5795, 0.25], ["Se", "4c", 0, 0.8516, 0.25], ["S", "8e", 0.3595, 0, 0]], "relaxed_in": "r²SCAN+rVV10", "starting_structure": "a guess, made by putting other elements into another crystal's structure, and relaxing or resizing it with learned potentials"}, "ground_state": {"method": "r²SCAN+rVV10", "program": "dft", "energy_above_hull_meV_per_atom": 0, "band_gap_eV": 2.07, "band_gap_with_spin_orbit_eV": 2.06, "magnetic_order": "none"}, "notes_on_the_results": {"notes": ["The remaining notes are on the crystal's structure and ground state.", "The crystal's relaxation began in space group C2/c with 12 atoms in the primitive cell, and ended within 0.03 Å of the higher symmetry of space group Cmcm."]}, "run_times": {"this_property": ["HSE06 single point with band energies, 2 runs (12 atoms): 12 s (3×3×3 k-mesh, bands at 1 k-point) and 32 s (36 k-points, bands at 2 k-points) on 16 vCPUs.", "HSE06+SOC single point with band energies (12 atoms, 3×3×3 k-mesh, bands at 1 k-point): 76 s on 32 vCPUs (Intel Xeon).", "Together these used 52 vCPU-minutes."]}}